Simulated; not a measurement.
{"series": "Wet etching by HF with H₃O⁺, with 3 further water molecules: Sn(OH)–OSn(OH)₂CH₃, with OH or CH₃ on the centre", "what_changes": "the number of CH₃ groups on the centre", "about": "These values are gathered from the members' own records, and the series may have further members that aren't given here. A pair of members is compared in the methods that have both. The methods disagree on it if two put it in opposite orders, each by more than any stated margin, and it's otherwise too close to tell if one is within that margin. Signs are counted likewise. A percentage is null where the mean size is within the margin. Agreement between methods doesn't show that they're right.", "quantities": [{"quantity": "the free-energy barrier at 25 °C, in kJ/mol, as the largest rise from the separate reactants, their complex or an intermediate", "methods_and_checks": ["Each cluster is a free molecule, whose name gives the bond that breaks after a dash, or as atoms 1 and 2 of its SMILES, and one step's rate isn't a film's etch rate. The functionals' values are def2-TZVPD single points by PySCF 2.15.1, in SMD water unless another continuum is named, on B3LYP-D4's structures, which a learned potential proposed, and with B3LYP-D4's vibrations. Any CCSD(T) is Psi4 1.11's DLPNO, with MP2's correction to the basis limit and ωB97M-V's solvation. The separate reactants are the cluster alone, and the etchant with its waters, each at 1 mol/L but for water, which is pure. Every method's barrier is along the path whose top is the lowest found by ωB97M-V, though it may start from a minimum beside that path, and every method's highest free energy is on that same path, which needn't be the lowest by the other methods. These calculations missed their check against measurements. ωB97M-V's barriers are 13 kJ/mol (17%) off on average for molecules in water, and order 49 of 53 clearly different pairs rightly, but its differences are about as far off as the measured ones are large. Against films' etch rates it's 27 kJ/mol (30%) off for Si, Ge and their compounds, and 44 (54%) too low for metals' oxides. It orders only 24 of 35 clear pairs of films rightly, and wrongly makes nitride faster than silica in dilute HF, and Ge slower than Si in H₂O₂.", "A metal starts with at most four neighbours here, fewer than it has in many solids, and so may react far more easily than its film. Its levels include its uptake of water, which is taken to be fast, so they aren't like for like with a nonmetal's. It can take up only the case's own few waters, which it shares with any second metal, so it may still have too few.", "The etchant's parts start together, and the cost of bringing them together from a dilute bath is left out."], "members": [{"member": "Sn(OH)₃–OSn(OH)₂CH₃", "note": "Binding first. Its zero leaves out the coming together of HF and H₃O⁺ from a dilute bath, whose free energy is +21 kJ/mol by ωB97M-V at 1 mol/L, from three waters round each.", "ωB97M-V": 48.3, "PBE0-D3(BJ)": 37.6, "r²SCAN-D4": 48.4, "LC-ωPBE-D3(BJ)": 46.3, "ωB97M-V in C-PCM": 53.9}, {"member": "Sn(CH₃)(OH)₂–OSn(OH)₂CH₃", "note": "Binding first. Its zero leaves out the coming together of HF and H₃O⁺ from a dilute bath, whose free energy is +21 kJ/mol by ωB97M-V at 1 mol/L, from three waters round each. Its record lists a doubt.", "ωB97M-V": 33.9, "PBE0-D3(BJ)": 36.5, "r²SCAN-D4": 31.6, "LC-ωPBE-D3(BJ)": 36.5, "ωB97M-V in C-PCM": 36.7}, {"member": "Sn(CH₃)₂(OH)–OSn(OH)₂CH₃", "note": "Binding first. Its zero leaves out the coming together of HF and H₃O⁺ from a dilute bath, whose free energy is +21 kJ/mol by ωB97M-V at 1 mol/L, from three waters round each. Its record lists a doubt.", "ωB97M-V": 31.7, "PBE0-D3(BJ)": 43.4, "r²SCAN-D4": 36.7, "LC-ωPBE-D3(BJ)": 36.6, "ωB97M-V in C-PCM": 25.9}], "agreement": {"margin": 4.0, "all methods": {"on_each_member's_sign": {"agree": 3, "disagree": 0}, "on_each_pair's_order": {"agree": 0, "disagree": 2, "too_close_to_tell": 1}}, "PBE0-D3(BJ) against ωB97M-V": {"on_each_member's_sign": {"agree": 3, "disagree": 0}, "on_each_pair's_order": {"agree": 0, "disagree": 1, "too_close_to_tell": 2}, "mean_difference": 1.2, "mean_absolute_difference_as_percent_of_the_mean_size": 21.9, "mean_absolute_difference_in_changes_between_members_as_percent_of_their_mean_size": 134.9}, "r²SCAN-D4 against ωB97M-V": {"on_each_member's_sign": {"agree": 3, "disagree": 0}, "on_each_pair's_order": {"agree": 2, "disagree": 0, "too_close_to_tell": 1}, "mean_difference": 0.933, "mean_absolute_difference_as_percent_of_the_mean_size": 6.5, "mean_absolute_difference_in_changes_between_members_as_percent_of_their_mean_size": 44.0}, "LC-ωPBE-D3(BJ) against ωB97M-V": {"on_each_member's_sign": {"agree": 3, "disagree": 0}, "on_each_pair's_order": {"agree": 2, "disagree": 0, "too_close_to_tell": 1}, "mean_difference": 1.83, "mean_absolute_difference_as_percent_of_the_mean_size": 8.3, "mean_absolute_difference_in_changes_between_members_as_percent_of_their_mean_size": 41.6}, "ωB97M-V in C-PCM against ωB97M-V": {"on_each_member's_sign": {"agree": 3, "disagree": 0}, "on_each_pair's_order": {"agree": 2, "disagree": 0, "too_close_to_tell": 1}, "mean_difference": 0.867, "mean_absolute_difference_as_percent_of_the_mean_size": 12.5, "mean_absolute_difference_in_changes_between_members_as_percent_of_their_mean_size": 68.7}}}, {"quantity": "the path's highest free energy above the separate reactants at 25 °C, in kJ/mol", "methods_and_checks": ["Each cluster is a free molecule, whose name gives the bond that breaks after a dash, or as atoms 1 and 2 of its SMILES, and one step's rate isn't a film's etch rate. The functionals' values are def2-TZVPD single points by PySCF 2.15.1, in SMD water unless another continuum is named, on B3LYP-D4's structures, which a learned potential proposed, and with B3LYP-D4's vibrations. Any CCSD(T) is Psi4 1.11's DLPNO, with MP2's correction to the basis limit and ωB97M-V's solvation. The separate reactants are the cluster alone, and the etchant with its waters, each at 1 mol/L but for water, which is pure. Every method's barrier is along the path whose top is the lowest found by ωB97M-V, though it may start from a minimum beside that path, and every method's highest free energy is on that same path, which needn't be the lowest by the other methods. These calculations missed their check against measurements. ωB97M-V's barriers are 13 kJ/mol (17%) off on average for molecules in water, and order 49 of 53 clearly different pairs rightly, but its differences are about as far off as the measured ones are large. Against films' etch rates it's 27 kJ/mol (30%) off for Si, Ge and their compounds, and 44 (54%) too low for metals' oxides. It orders only 24 of 35 clear pairs of films rightly, and wrongly makes nitride faster than silica in dilute HF, and Ge slower than Si in H₂O₂.", "A metal starts with at most four neighbours here, fewer than it has in many solids, and so may react far more easily than its film. Its levels include its uptake of water, which is taken to be fast, so they aren't like for like with a nonmetal's. It can take up only the case's own few waters, which it shares with any second metal, so it may still have too few.", "The etchant's parts start together, and the cost of bringing them together from a dilute bath is left out."], "members": [{"member": "Sn(OH)₃–OSn(OH)₂CH₃", "ωB97M-V": -55.4, "PBE0-D3(BJ)": -35.4, "r²SCAN-D4": -56.7, "LC-ωPBE-D3(BJ)": -47.2}, {"member": "Sn(CH₃)(OH)₂–OSn(OH)₂CH₃", "ωB97M-V": -52.1, "PBE0-D3(BJ)": -32.7, "r²SCAN-D4": -51.8, "LC-ωPBE-D3(BJ)": -43.1, "ωB97M-V in C-PCM": -64.2}, {"member": "Sn(CH₃)₂(OH)–OSn(OH)₂CH₃", "ωB97M-V": -49.1, "PBE0-D3(BJ)": -22.3, "r²SCAN-D4": -40.0, "LC-ωPBE-D3(BJ)": -32.8, "ωB97M-V in C-PCM": -64.9}]}]}